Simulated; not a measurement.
{"formula": "LaIrPdAs2", "space_group": "P4/nmm", "property": "Bader charges", "method": {"name": "r²SCAN, with Bader's analysis of the density", "program": "our DFT code", "known_error": "In our tests on over 100 crystals, our DFT code's and VASP's mean charges of an element differed by 0.01 e in the median, and by about 0.3 e at most, in perchlorates, where our DFT code's match a calculation with all the electrons."}, "notes": ["Sites are numbered by element in the order of the structure's list, and are given only where an element's atoms differ by 0.05 e or more.", "A Bader charge is not an oxidation state: in a salt it's usually smaller, and in an alloy it also counts how the atoms share the space.", "Our own script averages the atoms' charges, and gives any maximum of the density on a bond between two like atoms of a non-metal or metalloid to those atoms.", "Electrons between the atoms, as in an electride, count as an atom's unless the density has a maximum there.", "The values leave out spin–orbit coupling."], "structure": {"origin_choice": 2, "cell": {"a": 4.426, "c": 9.829}, "sites": [["La", "2c", 0.25, 0.25, 0.2524], ["Ir", "2c", 0.25, 0.25, 0.6094], ["Pd", "2a", 0.75, 0.25, 0], ["As", "2b", 0.75, 0.25, 0.5], ["As", "2c", 0.25, 0.25, 0.8599]], "relaxed_in": "r²SCAN", "starting_structure": "a guess, made by putting other elements into another crystal's structure, and relaxing or resizing it with learned potentials"}, "values": {"mean_charges_e": {"La": 1.64, "Ir": -0.78, "Pd": -0.37, "As": -0.25}, "charges_of_unlike_sites_e": {"As1": -0.07, "As2": -0.42}, "mean_basin_volumes_Å3": {"La": 20.9, "Ir": 20.6, "Pd": 18.9, "As": 17.9}}, "ground_state": {"method": "r²SCAN", "program": "our DFT code", "energy_above_hull_meV_per_atom": 0, "magnetic_order": "none"}, "run_times": {"this_property": ["Our DFT code, r²SCAN single point with Bader charges (10 atoms, 486 k-points): 34 s on 4 vCPUs (AMD EPYC)."]}}